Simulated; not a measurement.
{"formula": "Mn3Pd12Si", "space_group": "P4/mmm", "property": "orbital make-up of the electronic states", "method": {"name": "r²SCAN, with Löwdin's projections of the states", "program": "our DFT code", "known_error": "In our tests on 61 crystals, our DFT code and VASP agreed within 0.05 eV on a centre and 1 point on a share nine times in ten, but another choice of orbitals often changes a share by 10 to 60% of itself, and typically moves a centre by 0.1 eV, or by 0.3 for an early metal's d and 0.7 for a metal's p."}, "notes": ["Our DFT code projects the states on free atoms' orbitals, made orthogonal by Löwdin's method, and our own script averages over energy, so counts and shares are approximate.", "A shell's centre is the mean energy of the middle 80% of its filled states, over all its element's atoms, and its marks are the means around their 10% and 90% points. Its count includes its share of the bonds, so a formally empty shell has one too.", "Energies are from the Fermi level, and states are counted down to −12 eV, or −17 for Si 3p. A shell may have gaps between its marks, so its centre is a mean and needn't be a level. Weight in a distant band can pull a mark far out, and the centre too.", "Densities of states are of both spins, and are converged to about 5%, except beside narrow peaks and in dips. Those at the Fermi level are averaged over about 0.1 eV, so beside a steep edge they take in its tail.", "The rest of the states lies in shells that aren't named, such as most elements' outer s, or in no orbital, as between the atoms. Most metals' empty p shells aren't projected on, so their neighbours' counts and shares take in part of that weight.", "The remaining notes are on the crystal's structure and ground state.", "r²SCAN can give a metal moments that are too large, or that the real one lacks, and can choose the wrong order."], "caution": "The crystal's structure or ground state is in some doubt; see the notes after the results.", "values": {"filled_shells": {"Mn 3d": {"electrons_per_atom": 5.4, "centre_eV": -2.87, "lower_mark_eV": -4.6, "upper_mark_eV": -1.0}, "Pd 4d": {"electrons_per_atom": 9.3, "centre_eV": -2.77, "lower_mark_eV": -4.8, "upper_mark_eV": -0.8}, "Si 3p": {"electrons_per_atom": 2.5, "centre_eV": -4.59, "lower_mark_eV": -6.2, "upper_mark_eV": -1.3}}, "states_at_the_fermi_level_per_eV_per_atom": 0.77, "mean_states_per_eV_per_atom_in_ranges_from_the_fermi_level": {"−1.5 to 0 eV": 1.35, "−0.3 to 0 eV": 0.97, "0 to 0.3 eV": 0.51, "0 to 1.5 eV": 0.3}, "shares_at_the_fermi_level_percent": {"Pd 4d": 76, "Mn 3d": 5, "Si 3p": 2, "the rest": 17}, "states_at_the_fermi_level_per_eV_per_atom_of_its_element": {"Mn 3d": 0.22, "Pd 4d": 0.79, "Si 3p": 0.23}}, "structure": {"cell": {"a": 3.905, "c": 15.399}, "sites": [["Mn", "1a", 0, 0, 0], ["Mn", "2g", 0, 0, 0.2525], ["Pd", "1c", 0.5, 0.5, 0], ["Pd", "1d", 0.5, 0.5, 0.5], ["Pd", "2h", 0.5, 0.5, 0.2536], ["Pd", "4i", 0, 0.5, 0.1264], ["Pd", "4i", 0, 0.5, 0.3813], ["Si", "1b", 0, 0, 0.5]], "relaxed_in": "r²SCAN", "starting_structure": "a guess, made by putting other elements into a known structure and scaling its cell"}, "ground_state": {"method": "r²SCAN", "program": "our DFT code", "energy_above_hull_meV_per_atom": 61, "magnetic_order": "ferromagnetic", "kind_of_order_is_decided_in_this_method": false}, "notes_on_the_results": {"notes": ["Within 1.5 eV of the Fermi level the density of states, per eV and atom and averaged over about 0.1 eV, is highest (2.06) at the lower end of that range. Within 1.5 eV of the Fermi level it is lowest (0.22) at +0.95 eV.", "The remaining notes are on the crystal's structure and ground state.", "The magnetic order is undecided, since the lowest states are too close to rank with confidence."]}, "run_times": {"this_property": ["Our DFT code, r²SCAN single point with density of states (16 atoms, 243 k-points, 1,445-point k-mesh for the density of states, spin-polarised): 74 s on 16 vCPUs (Intel Xeon)."]}}